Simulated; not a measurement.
{"material": "R-3m Sb(0001) on I-42m Cu₂CdGeTe₄(110)", "family": "metals on semiconductors and insulators", "design": {"substrate": "Cu2CdGeTe4", "film": "Sb", "fit": 1}, "method": "One abrupt interface between two stoichiometric slabs in vacuum, at 0 K, with the film strained to the substrate. Indices are on the axes of each space group's standard setting. Each crystal was relaxed beforehand in r²SCAN+rVV10 in VASP. The learned potential PET-MAD ranked its faces and endings, and with D3 chose the arrangement, and but for magnetic metals and some other magnets set the film's thinning and inner displacements and each slab's far face, which DFT holds as they are. r²SCAN+rVV10 in our DFT code (PAW, 480 eV, dipole correction) relaxed up to 6 Å on each side of the interface, and the same atoms of each slab alone, for up to three pairs of endings. The values are those of the pair with the highest work of separation less the cost of its two cuts, which is the potential's less what the bare slabs gain in DFT. Band edges are those of the unstrained bulk crystals in HSE06, plus any spin–orbit shift from r²SCAN in VASP, lined up by the atoms' potentials in each slab's middle, and followed to the interface along any field there.", "check_against_measurements": {"summary": "The barriers were compared with published measurements on 249 pairs, whatever face was measured and with a pair's two barriers related by its measured gap, and were 0.45 eV off for electrons and 0.53 for holes (root mean square), with the largest misses on wide gaps. Their differences between two substrates under one metal beat predicting none, though for electrons only narrowly without the gaps of over 5 eV, but those between two metals on one substrate didn't: they were 0.44 eV off against 0.38, though 70% of those measured at 0.2 eV or more had the right sign. The works were compared with those of 62 pairs, mostly from liquid drops on ceramics or glass and then raised by 28% (the median by which the solid metals' calculated surface energies exceed their liquids' measured surface tensions), and were 0.76 J/m² too high on average, most of all on nitrides, SiC and diamond, and their differences were worse than predicting none (1.04 against 0.54 J/m²). The dipole is unchecked. Where two metals' barriers were calculated to differ by 0.65 eV or more, the measured difference was typically a third of that, so a ranking of metals is the calculation's, and may not hold in real contacts. The 25 electron barriers that were calculated at 0.6 eV or less, with 1.5 eV or more for holes, were 0.5 eV too low on average. About a fifth of the library was added after this comparison: most of its magnets, ordered alloys and semimetals, every crystal of over 24 atoms, and those with Pr, Nd or a noble gas. Eleven electron barriers with those metals, seven of them Cr's, were then 0.77 eV off, or 0.43 without Cr on BN, which was 2.2 eV too low. Three more were stopped unfinished.", "properties": {"electron barrier": {"bar": "missed, with an error in a change of substrate of 0.63 eV, against a bar of 0.40 and 1.31 for predicting no change", "least_change_taken_as_resolved": "0.65 eV"}, "hole barrier": {"bar": "missed, with an error in a change of substrate of 0.80 eV, against a bar of 0.40 and 1.71 for predicting no change", "least_change_taken_as_resolved": "0.8 eV"}}, "failed": {"a barrier's change between two metals on one substrate": "an error of 0.44 eV, against a bar of 0.40 and 0.38 for predicting no change", "work of separation": "an error in a change of 1.04 J/m², against a bar of 0.45 and 0.54 for predicting no change"}}, "known_limit": "Against measurements of liquid metals on crystals with a gap, this method's works of separation did worse than predicting no change. They are those of ideal, clean faces, and can be many times the measured ones, above all on diamond, SiC and nitrides. Our DFT code often warns that a k-mesh, which is shifted off Γ, lacks the crystal's symmetry. For 107 bulk crystals with that warning, the HSE06 gaps were within 0.1 eV of VASP's. Its effect on the slabs is untested.", "warnings": ["Spin–orbit coupling may close or invert Cu₂CdGeTe₄'s gap, which these edges don't allow for, so they may be out by a few tenths of an eV.", "Nothing tests how far the two crystals would react in time, or whether this interface could be grown. Other faces, endings or oxygen contents can give very different values."], "caution": "Some of these results are doubtful; see the notes after them.", "substrate": {"formula": "Cu2CdGeTe4", "space_group": "I-42m", "lattice_lengths_A": [6.153, 6.153, 11.938], "face": "(110)", "cells_in_the_ending": 1, "outer_planes_before_relaxing": "CuTe, CdGeTe₂ at 2.2 Å (the cut goes through a plane of Cu₂Te₂, and leaves it partly filled, with CuTe)", "on_the_relaxed_bare_face": "each element's outermost atom lies at a depth of 0.0 Å for Te, 0.8 Å for Cu, 2.2 Å for Ge and 2.8 Å for Cd", "hse06_gap_eV": 0.53, "r2scan_rvv10_gap_without_spin_orbit_coupling_eV": 0.16, "spin_orbit_coupling_included": true, "bare_ionisation_energy_eV": 5.18, "bare_electron_affinity_eV": 4.65}, "film": {"formula": "Sb", "space_group": "R-3m", "lattice_lengths_A": [4.33, 4.33, 11.337], "face": "(0001)", "cells_in_the_ending": 1, "outer_planes_before_relaxing": "Sb, Sb at 1.5 Å", "note": "The lattice lengths are the unstrained crystal's, and the bare levels the strained film's.", "bare_work_function_eV": 4.14}, "fit": "10 cells of Sb(0001) on 3 of Cu₂CdGeTe₄(110), with [10-10] along [1-11], in 155.8 Å² and 224 atoms; the film is strained by −0.5% and −3.5% in the plane and +2.7% along its normal", "values": {"electron_barrier_eV": -0.04, "hole_barrier_eV": 0.56, "work_of_separation_J_per_m2": 0.37, "shortest_distance_across_A": 2.54, "interface_dipole_eV": -0.47}, "standard_errors": {"electron_barrier_eV": 0.2, "hole_barrier_eV": 0.2, "interface_dipole_eV": 0.2}, "definitions": {"electron_barrier_eV": "The substrate's conduction edge less the Fermi level.", "hole_barrier_eV": "The Fermi level less the substrate's valence edge.", "work_of_separation_J_per_m2": "The energy to part the interface into two relaxed slabs, with the film still strained.", "shortest_distance_across_A": "The shortest distance between an atom of the substrate and one of the film.", "interface_dipole_eV": "How far joining raises the film's levels against the substrate's, from where a common vacuum level puts them.", "standard_errors": "Rough allowances for tied endings, a field in a slab, charge in r²SCAN's bands or a semimetal's gap on the k-mesh. They aren't statistical, and leave out the method's own error."}, "search": ["the learned potential PET-MAD, with D3's dispersion, relaxed 32 placings, and has a work of separation of 0.40 J/m² for this one", "Cu₂CdGeTe₄ ends, before relaxing and in one cell of its face, in CuTe, CdGeTe₂ at 2.2 Å (the cut goes through a plane of Cu₂Te₂, and leaves it partly filled, with CuTe)", "Sb ends, before relaxing and in one cell of its face, in Sb, Sb at 1.5 Å"], "other_endings": [], "bonding": "shortest distance across 2.54 Å (Sb–Cu, the film's atom first); contacts within 1.17 times their covalent radii and 0.7 Å of both atoms' shortest: Sb–Cu 2.6 per nm² at 2.54–2.87 Å, Sb–Te 0.6 per nm² at 3.18 Å", "structure": {"cell_A": [[7.386, 0.0, 0.0], [0.603, 21.095, 0.0], [0.0, 0.0, 56.0]], "symbols": "Cu Te Cd Ge Te Te Te Cu Cu Te Cd Ge Te Te Te Cu Cu Te Cd Ge Te Te Te Cu Cu Te Cd Ge Te Te Te Cu Cu Te Cd Ge Te Te Te Cu Cu Te Cd Ge Te Te Te Cu Cu Te Cd Ge Te Te Te Cu Cu Te Cd Ge Te Te Te Cu Cu Te Cd Ge Te Te Te Cu Cu Te Cd Ge Te Te Te Cu Cu Te Cd Ge Te Te Te Cu Cu Te Cd Ge Te Te Te Cu Cu Te Cd Ge Te Te Te Cu Cu Te Cd Ge Te Te Te Cu Cu Te Cd Ge Te Te Te Cu Cu Te Cd Ge Te Te Te Cu Cu Te Cd Ge Te Te Te Cu Cu Te Cd Ge Te Te Te Cu Sb Sb Sb Sb Sb Sb Sb Sb Sb Sb Sb Sb Sb Sb Sb Sb Sb Sb Sb Sb Sb Sb Sb Sb Sb Sb Sb Sb Sb Sb Sb Sb Sb Sb Sb Sb Sb Sb Sb Sb Sb Sb Sb Sb Sb Sb Sb Sb Sb Sb Sb Sb Sb Sb Sb Sb Sb Sb Sb Sb Sb Sb Sb Sb Sb Sb Sb Sb Sb Sb Sb Sb Sb Sb Sb Sb Sb Sb Sb Sb", "substrate_atoms": 144, "positions_from_the_learned_potential_A": [[2.07, 7.64, 8.09], [6.55, 1.07, 7.29], [3.1, 3.44, 10.13], [5.1, 7.03, 9.45], [2.54, 0.74, 9.71], [5.49, 4.44, 9.25], [6.14, 0.99, 11.59], [6.12, 3.59, 11.59], [1.56, 7.01, 11.81], [1.21, 4.49, 11.88], [5.13, 7.03, 13.91], [2.56, 3.52, 13.91], [5.1, 4.21, 13.91], [2.68, 0.89, 13.91], [1.23, 4.48, 15.96], [1.43, 7.03, 16.08], [6.26, 3.52, 16.08], [6.06, 0.97, 16.21], [2.56, 3.52, 18.26], [5.13, 7.03, 18.26], [2.54, 0.69, 18.26], [5.25, 4.41, 18.26], [6.06, 0.97, 20.31], [6.26, 3.52, 20.43], [1.43, 7.03, 20.43], [1.23, 4.48, 20.56], [5.13, 7.03, 22.61], [2.56, 3.52, 22.61], [5.1, 4.21, 22.61], [2.68, 0.89, 22.61], [1.23, 4.48, 24.66], [1.43, 7.03, 24.78], [6.26, 3.52, 24.78], [6.06, 0.97, 24.91], [2.56, 3.52, 26.96], [5.13, 7.03, 26.96], [2.54, 0.69, 26.96], [5.25, 4.41, 26.96], [6.06, 0.94, 29.03], [6.38, 3.48, 29.07], [1.32, 7.14, 29.25], [1.3, 4.55, 29.19], [1.13, 20.88, 30.76], [2.59, 3.55, 31.25], [5.21, 4.08, 31.28], [2.86, 0.95, 31.66], [1.66, 5.19, 33.05], [6.54, 4.88, 33.25], [7.2, 14.67, 8.09], [4.29, 8.11, 7.29], [0.84, 10.47, 10.13], [2.84, 14.06, 9.45], [0.28, 7.77, 9.71], [3.23, 11.47, 9.25], [3.88, 8.02, 11.59], [3.86, 10.62, 11.59], [6.68, 14.05, 11.81], [6.34, 11.52, 11.88], [2.86, 14.06, 13.91], [0.3, 10.55, 13.91], [2.84, 11.24, 13.91], [0.42, 7.92, 13.91], [6.36, 11.52, 15.96], [6.56, 14.06, 16.08], [3.99, 10.55, 16.08], [3.8, 8.0, 16.21], [0.3, 10.55, 18.26], [2.86, 14.06, 18.26], [0.28, 7.72, 18.26], [2.98, 11.44, 18.26], [3.8, 8.0, 20.31], [3.99, 10.55, 20.43], [6.56, 14.06, 20.43], [6.36, 11.52, 20.56], [2.86, 14.06, 22.61], [0.3, 10.55, 22.61], [2.84, 11.24, 22.61], [0.42, 7.92, 22.61], [6.36, 11.52, 24.66], [6.56, 14.06, 24.78], [3.99, 10.55, 24.78], [3.8, 8.0, 24.91], [0.3, 10.55, 26.96], [2.86, 14.06, 26.96], [0.28, 7.72, 26.96], [2.98, 11.44, 26.96], [3.8, 8.0, 29.02], [4.07, 10.56, 29.12], [6.44, 14.18, 29.27], [6.4, 11.6, 29.18], [5.64, 6.8, 30.73], [7.67, 10.59, 31.24], [2.9, 11.18, 31.34], [0.6, 8.0, 31.58], [6.57, 12.01, 33.11], [4.2, 11.08, 33.54], [4.34, 0.61, 8.09], [2.03, 15.14, 7.29], [5.96, 17.5, 10.13], [7.96, 21.09, 9.45], [5.4, 14.8, 9.71], [0.97, 18.5, 9.25], [1.62, 15.05, 11.59], [1.6, 17.65, 11.59], [4.42, 21.08, 11.81], [4.07, 18.55, 11.88], [0.6, 21.09, 13.91], [5.43, 17.58, 13.91], [0.58, 18.27, 13.91], [5.55, 14.95, 13.91], [4.1, 18.55, 15.96], [4.3, 21.09, 16.08], [1.73, 17.58, 16.08], [1.54, 15.03, 16.21], [5.43, 17.58, 18.26], [0.6, 21.09, 18.26], [5.4, 14.75, 18.26], [0.72, 18.47, 18.26], [1.54, 15.03, 20.31], [1.73, 17.58, 20.43], [4.3, 21.09, 20.43], [4.1, 18.55, 20.56], [0.6, 21.09, 22.61], [5.43, 17.58, 22.61], [0.58, 18.27, 22.61], [5.55, 14.95, 22.61], [4.1, 18.55, 24.66], [4.3, 21.09, 24.78], [1.73, 17.58, 24.78], [1.54, 15.03, 24.91], [5.43, 17.58, 26.96], [0.6, 21.09, 26.96], [5.4, 14.75, 26.96], [0.72, 18.47, 26.96], [1.53, 15.05, 29.02], [1.73, 17.62, 29.18], [3.54, 0.11, 29.3], [4.1, 18.62, 29.16], [3.34, 13.88, 30.78], [5.35, 17.56, 31.19], [0.55, 18.21, 31.41], [5.71, 15.0, 31.61], [4.04, 18.84, 33.04], [1.99, 17.42, 33.34], [4.65, 20.32, 48.71], [5.35, 1.32, 47.17], [7.13, 20.26, 44.79], [0.45, 1.25, 43.25], [5.36, 1.26, 40.93], [7.16, 20.24, 39.39], [4.71, 20.18, 37.02], [5.41, 1.15, 35.47], [4.17, 3.45, 48.71], [5.47, 5.53, 47.17], [6.65, 3.38, 44.79], [0.57, 5.47, 43.25], [5.49, 5.48, 40.93], [6.66, 3.34, 39.39], [4.21, 3.26, 37.02], [5.56, 5.36, 35.54], [0.41, 1.34, 48.71], [1.71, 3.42, 47.17], [2.9, 1.27, 44.79], [4.2, 3.36, 43.25], [1.73, 3.37, 40.93], [2.91, 1.23, 39.4], [0.37, 1.15, 37.14], [1.71, 3.22, 35.52], [4.29, 7.67, 48.71], [5.59, 9.75, 47.17], [6.77, 7.6, 44.79], [0.69, 9.68, 43.25], [5.61, 9.7, 40.93], [6.79, 7.57, 39.38], [4.29, 7.53, 37.01], [5.51, 9.62, 35.4], [0.53, 5.56, 48.71], [1.83, 7.64, 47.17], [3.02, 5.49, 44.79], [4.32, 7.57, 43.25], [1.85, 7.59, 40.93], [3.04, 5.46, 39.39], [0.61, 5.4, 37.08], [1.85, 7.5, 35.47], [4.41, 11.89, 48.71], [5.71, 13.97, 47.17], [6.89, 11.82, 44.79], [0.81, 13.9, 43.25], [5.73, 13.92, 40.93], [6.9, 11.79, 39.38], [4.46, 11.75, 37.07], [5.7, 13.88, 35.53], [0.65, 9.78, 48.71], [1.96, 11.86, 47.17], [3.14, 9.71, 44.79], [4.44, 11.79, 43.25], [1.97, 11.81, 40.93], [3.14, 9.67, 39.37], [0.71, 9.71, 36.92], [2.12, 11.71, 35.32], [4.53, 16.11, 48.71], [5.83, 18.19, 47.17], [7.01, 16.04, 44.79], [0.93, 18.12, 43.25], [5.85, 18.14, 40.93], [7.02, 15.99, 39.39], [4.57, 16.07, 37.02], [5.95, 18.08, 35.45], [0.77, 14.0, 48.71], [2.08, 16.08, 47.17], [3.26, 13.93, 44.79], [4.56, 16.01, 43.25], [2.09, 16.03, 40.93], [3.28, 13.9, 39.39], [0.84, 13.85, 36.91], [2.09, 16.05, 35.47], [0.9, 18.22, 48.71], [2.2, 20.3, 47.17], [3.38, 18.15, 44.79], [4.68, 20.23, 43.25], [2.21, 20.25, 40.93], [3.37, 18.11, 39.38], [0.98, 18.09, 37.15], [2.18, 20.17, 35.58]], "relaxed_positions_A": [[2.07, 7.64, 8.09], [6.55, 1.07, 7.29], [3.1, 3.44, 10.13], [5.1, 7.03, 9.45], [2.54, 0.74, 9.71], [5.49, 4.44, 9.25], [6.14, 0.99, 11.59], [6.12, 3.59, 11.59], [1.56, 7.01, 11.81], [1.21, 4.49, 11.88], [5.13, 7.03, 13.91], [2.56, 3.52, 13.91], [5.1, 4.21, 13.91], [2.68, 0.89, 13.91], [1.23, 4.48, 15.96], [1.43, 7.03, 16.08], [6.26, 3.52, 16.08], [6.06, 0.97, 16.21], [2.56, 3.52, 18.26], [5.13, 7.03, 18.26], [2.54, 0.69, 18.26], [5.25, 4.41, 18.26], [6.06, 0.97, 20.31], [6.26, 3.52, 20.43], [1.43, 7.03, 20.43], [1.23, 4.48, 20.56], [5.13, 7.03, 22.61], [2.56, 3.52, 22.61], [5.1, 4.21, 22.61], [2.68, 0.89, 22.61], [1.23, 4.48, 24.66], [1.43, 7.03, 24.78], [6.26, 3.52, 24.78], [6.06, 0.97, 24.91], [2.56, 3.52, 26.96], [5.13, 7.03, 26.96], [2.54, 0.69, 26.96], [5.25, 4.41, 26.96], [6.04, 0.94, 29.02], [6.36, 3.48, 29.07], [1.33, 7.13, 29.24], [1.28, 4.54, 29.18], [1.08, 20.89, 30.81], [2.56, 3.56, 31.24], [5.2, 4.09, 31.28], [2.83, 0.94, 31.63], [1.65, 5.22, 33.01], [6.54, 4.92, 33.24], [7.2, 14.67, 8.09], [4.29, 8.11, 7.29], [0.84, 10.47, 10.13], [2.84, 14.06, 9.45], [0.28, 7.77, 9.71], [3.23, 11.47, 9.25], [3.88, 8.02, 11.59], [3.86, 10.62, 11.59], [6.68, 14.05, 11.81], [6.34, 11.52, 11.88], [2.86, 14.06, 13.91], [0.3, 10.55, 13.91], [2.84, 11.24, 13.91], [0.42, 7.92, 13.91], [6.36, 11.52, 15.96], [6.56, 14.06, 16.08], [3.99, 10.55, 16.08], [3.8, 8.0, 16.21], [0.3, 10.55, 18.26], [2.86, 14.06, 18.26], [0.28, 7.72, 18.26], [2.98, 11.44, 18.26], [3.8, 8.0, 20.31], [3.99, 10.55, 20.43], [6.56, 14.06, 20.43], [6.36, 11.52, 20.56], [2.86, 14.06, 22.61], [0.3, 10.55, 22.61], [2.84, 11.24, 22.61], [0.42, 7.92, 22.61], [6.36, 11.52, 24.66], [6.56, 14.06, 24.78], [3.99, 10.55, 24.78], [3.8, 8.0, 24.91], [0.3, 10.55, 26.96], [2.86, 14.06, 26.96], [0.28, 7.72, 26.96], [2.98, 11.44, 26.96], [3.79, 8.01, 29.02], [4.05, 10.56, 29.13], [6.45, 14.18, 29.25], [6.39, 11.6, 29.16], [5.6, 6.82, 30.78], [7.66, 10.61, 31.22], [2.91, 11.19, 31.34], [0.59, 8.01, 31.55], [6.61, 12.03, 33.12], [4.24, 11.06, 33.52], [4.34, 0.61, 8.09], [2.03, 15.14, 7.29], [5.96, 17.5, 10.13], [7.96, 21.09, 9.45], [5.4, 14.8, 9.71], [0.97, 18.5, 9.25], [1.62, 15.05, 11.59], [1.6, 17.65, 11.59], [4.42, 21.08, 11.81], [4.07, 18.55, 11.88], [0.6, 21.09, 13.91], [5.43, 17.58, 13.91], [0.58, 18.27, 13.91], [5.55, 14.95, 13.91], [4.1, 18.55, 15.96], [4.3, 21.09, 16.08], [1.73, 17.58, 16.08], [1.54, 15.03, 16.21], [5.43, 17.58, 18.26], [0.6, 21.09, 18.26], [5.4, 14.75, 18.26], [0.72, 18.47, 18.26], [1.54, 15.03, 20.31], [1.73, 17.58, 20.43], [4.3, 21.09, 20.43], [4.1, 18.55, 20.56], [0.6, 21.09, 22.61], [5.43, 17.58, 22.61], [0.58, 18.27, 22.61], [5.55, 14.95, 22.61], [4.1, 18.55, 24.66], [4.3, 21.09, 24.78], [1.73, 17.58, 24.78], [1.54, 15.03, 24.91], [5.43, 17.58, 26.96], [0.6, 21.09, 26.96], [5.4, 14.75, 26.96], [0.72, 18.47, 26.96], [1.52, 15.06, 29.02], [1.71, 17.63, 29.19], [3.55, 0.1, 29.28], [4.08, 18.61, 29.15], [3.3, 13.89, 30.81], [5.33, 17.59, 31.2], [0.54, 18.22, 31.42], [5.7, 15.01, 31.57], [3.98, 18.85, 33.02], [1.97, 17.4, 33.35], [4.67, 20.31, 48.72], [5.37, 1.3, 47.18], [7.16, 20.24, 44.8], [0.47, 1.23, 43.26], [5.39, 1.25, 40.94], [7.16, 20.21, 39.4], [4.72, 20.16, 37.0], [5.44, 1.14, 35.49], [4.19, 3.43, 48.72], [5.49, 5.52, 47.18], [6.67, 3.36, 44.8], [0.59, 5.45, 43.26], [5.51, 5.46, 40.94], [6.67, 3.33, 39.4], [4.23, 3.24, 37.03], [5.54, 5.36, 35.54], [0.43, 1.32, 48.72], [1.73, 3.41, 47.18], [2.92, 1.26, 44.8], [4.22, 3.34, 43.26], [1.75, 3.36, 40.94], [2.92, 1.22, 39.41], [0.41, 1.16, 37.21], [1.73, 3.16, 35.53], [4.31, 7.65, 48.72], [5.61, 9.74, 47.18], [6.79, 7.58, 44.8], [0.71, 9.67, 43.26], [5.63, 9.68, 40.94], [6.79, 7.55, 39.39], [4.3, 7.52, 37.05], [5.5, 9.61, 35.42], [0.55, 5.54, 48.72], [1.86, 7.63, 47.18], [3.04, 5.47, 44.8], [4.34, 7.56, 43.26], [1.87, 7.57, 40.94], [3.04, 5.44, 39.4], [0.62, 5.36, 37.06], [1.86, 7.5, 35.49], [4.43, 11.87, 48.72], [5.73, 13.95, 47.18], [6.91, 11.8, 44.8], [0.83, 13.89, 43.26], [5.75, 13.9, 40.94], [6.91, 11.78, 39.39], [4.45, 11.74, 37.07], [5.68, 13.88, 35.53], [0.67, 9.76, 48.72], [1.98, 11.85, 47.18], [3.16, 9.69, 44.8], [4.46, 11.78, 43.26], [1.99, 11.79, 40.94], [3.15, 9.66, 39.38], [0.7, 9.7, 36.91], [2.1, 11.7, 35.32], [4.55, 16.09, 48.72], [5.85, 18.17, 47.18], [7.03, 16.02, 44.8], [0.95, 18.1, 43.26], [5.87, 18.12, 40.94], [7.04, 15.99, 39.4], [4.57, 16.06, 37.04], [5.97, 18.05, 35.46], [0.8, 13.98, 48.72], [2.1, 16.06, 47.18], [3.28, 13.91, 44.8], [4.58, 16.0, 43.26], [2.11, 16.01, 40.94], [3.28, 13.88, 39.4], [0.84, 13.84, 36.91], [2.1, 16.04, 35.49], [0.92, 18.2, 48.72], [2.22, 20.28, 47.18], [3.4, 18.13, 44.8], [4.7, 20.21, 43.26], [2.23, 20.23, 40.94], [3.4, 18.1, 39.39], [0.97, 18.09, 37.17], [2.17, 20.19, 35.59]], "largest_force_eV_per_A": 0.069}, "notes_on_the_results": {"warnings": ["Cu₂CdGeTe₄'s bare levels, and so the dipole, are those of its partly filled plane, and may be far from a real surface's. So may the line-up, where the crystals hardly bond.", "The Fermi level has reached r²SCAN's own conduction band, whose carriers hold it back, so the barriers are less sure. The edges are read just behind the relaxed atoms.", "A negative barrier's size isn't reliable, since the edges were corrected after the charge had settled, and the k-mesh misses the band's extremum. It means that there is little or no barrier, and that the other is about the gap.", "Sb has few states at its Fermi level, which its faces, strain or doping can therefore move, and it's calculated without spin–orbit coupling.", "The joined cell has rearranged, moving an atom of Cu in Cu₂CdGeTe₄ by 1.4 Å, and another search could end elsewhere."]}, "run_times": ["structure search with the learned potential PET-MAD and D3 (224 atoms): 341 s on 16 vCPUs (AMD EPYC).", "r²SCAN+rVV10 potentials and edges of a bulk crystal in our DFT code (8 atoms): 7 s on 16 vCPUs (AMD EPYC).", "HSE06 band edges of a bulk crystal in our DFT code (8 atoms): 37 s on 16 vCPUs (AMD EPYC).", "r²SCAN+rVV10 relaxation of a slab in our DFT code (224 atoms): 818 s on 60 vCPUs (Intel Xeon).", "r²SCAN+rVV10 single point of a slab in our DFT code, 2 runs (144 to 224 atoms): 271 to 811 s each on 60 vCPUs (AMD EPYC, Intel Xeon).", "r²SCAN+rVV10 relaxation of a slab in our DFT code, 2 runs (80 to 144 atoms): 148 to 444 s each on 16 vCPUs (AMD EPYC, Intel Xeon).", "r²SCAN+rVV10 single point of a slab in our DFT code (80 atoms): 103 s on 16 vCPUs (AMD EPYC).", "r²SCAN+rVV10 relaxation of a slab in our DFT code, with no result as it stopped with an error, 2 runs: 352 to 355 s each on 16 vCPUs (AMD EPYC)."]}